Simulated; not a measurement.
{"material": "Pnnm InS(100) on Pm-3m LaAlO₃(110)", "family": "junctions of semiconductors and insulators", "design": {"substrate": "LaAlO3 Pm-3m", "film": "InS", "fit": 1}, "method": "One abrupt interface between two stoichiometric slabs in vacuum, at 0 K, with the film strained to the substrate. Indices are on the axes of each space group's standard setting. Each crystal was relaxed beforehand in r²SCAN+rVV10 in VASP. The learned potential PET-MAD ranked its faces and endings, and with D3 chose the arrangement, and but for magnetic metals and some other magnets set the film's thinning and inner displacements and each slab's far face, which DFT holds as they are. r²SCAN+rVV10 in our DFT code (PAW, 480 eV, dipole correction) relaxed up to 6 Å on each side of the interface, and the same atoms of each slab alone, for up to three pairs of endings. The values are those of the pair with the highest work of separation less the cost of its two cuts, which is the potential's less what the bare slabs gain in DFT. Band edges are those of the unstrained bulk crystals in HSE06, plus any spin–orbit shift from r²SCAN in VASP, lined up by the atoms' potentials in each slab's middle, and followed to the interface along any field there.", "check_against_measurements": {"summary": "The valence offsets were compared with published measurements on 103 pairs, whatever face was measured, and the conduction offsets on 40, many of them derived from measured gaps. They were 0.91 and 0.93 eV off (root mean square). Half of the valence offsets were within 0.38 eV, but 19 missed by over 1 eV, and the worst by 3.9 eV. Sorted afterwards, those with a face that is said to be made neutral by a partly filled plane, or with a warning of a field, did no better than predicting no change, and those with a gap of over 6 eV were about 1.2 eV off. The work and the dipole are unchecked. About a fifth of the library was added after this comparison: most of its magnets, ordered alloys and semimetals, every crystal of over 24 atoms, and those with Pr, Nd or a noble gas.", "properties": {"valence offset": {"bar": "missed, with a mean error in a change of 0.92 eV, against a bar of 0.35 and 1.76 for predicting no change", "least_change_taken_as_resolved": "0.95 eV"}, "conduction offset": {"bar": "missed, with a mean error in a change of 0.70 eV, against a bar of 0.35 and 1.42 for predicting no change", "least_change_taken_as_resolved": "0.95 eV"}}}, "warnings": ["Nothing tests how far the two crystals would react in time, or whether this interface could be grown. Other faces, endings or oxygen contents can give very different values."], "caution": "Some of these results are doubtful; see the notes after them.", "substrate": {"formula": "LaAlO3", "space_group": "Pm-3m", "lattice_lengths_A": [3.775, 3.775, 3.775], "face": "(110)", "cells_in_the_ending": 1, "outer_planes_before_relaxing": "O, LaAlO at 1.3 Å, O₂ at 2.7 Å (the cut goes through a plane of O₂, and leaves it partly filled, with O)", "on_the_relaxed_bare_face": "each element's outermost atom lies at a depth of 0.0 Å for O, 0.9 Å for La and 1.1 Å for Al", "hse06_gap_eV": 4.87, "r2scan_rvv10_gap_without_spin_orbit_coupling_eV": 4.0, "spin_orbit_coupling_included": true, "bare_ionisation_energy_eV": 7.39, "bare_electron_affinity_eV": 2.53}, "film": {"formula": "InS", "space_group": "Pnnm", "lattice_lengths_A": [4.488, 10.7, 3.954], "face": "(100)", "cells_in_the_ending": 1, "outer_planes_before_relaxing": "S, In at 1.6 Å, S at 2.2 Å, In at 2.7 Å (the cut goes through a plane of S₂, and leaves it partly filled, with S)", "on_the_relaxed_bare_face": "each element's outermost atom lies at a depth of 0.0 Å for S and 1.4 Å for In", "note": "The lattice lengths are the unstrained crystal's, and the bare levels the strained film's.", "hse06_gap_eV": 1.89, "r2scan_rvv10_gap_without_spin_orbit_coupling_eV": 1.48, "spin_orbit_coupling_included": true, "bare_ionisation_energy_eV": 7.5, "bare_electron_affinity_eV": 5.61}, "fit": "1 cell of InS(100) on 2 of LaAlO₃(110), with [001] along [001], in 40.3 Å² and 110 atoms; the film is strained by −0.2% and −4.5% in the plane and +3.5% along its normal", "values": {"valence_offset_eV": 0.41, "conduction_offset_eV": -2.57, "work_of_separation_J_per_m2": 0.66, "shortest_distance_across_A": 2.1, "interface_dipole_eV": 0.52, "alignment": "straddling (type I), with the lower conduction edge in InS and the higher valence edge in InS"}, "standard_errors": {}, "definitions": {"valence_offset_eV": "The film's valence edge less the substrate's.", "conduction_offset_eV": "The film's conduction edge less the substrate's.", "work_of_separation_J_per_m2": "The energy to part the interface into two relaxed slabs, with the film still strained.", "shortest_distance_across_A": "The shortest distance between an atom of the substrate and one of the film.", "interface_dipole_eV": "How far joining raises the film's levels against the substrate's, from where a common vacuum level puts them."}, "search": ["the learned potential PET-MAD, with D3's dispersion, relaxed 32 placings, and has a work of separation of 0.80 J/m² for this one", "LaAlO₃ ends, before relaxing and in one cell of its face, in O, LaAlO at 1.3 Å, O₂ at 2.7 Å (the cut goes through a plane of O₂, and leaves it partly filled, with O)", "InS ends, before relaxing and in one cell of its face, in S, In at 1.6 Å, S at 2.2 Å, In at 2.7 Å (the cut goes through a plane of S₂, and leaves it partly filled, with S)"], "other_endings": [], "bonding": "shortest distance across 2.10 Å (In–O, the film's atom first); contacts within 1.17 times their covalent radii and 0.7 Å of both atoms' shortest: In–O 2.5 per nm² at 2.10 Å, S–Al 2.5 per nm² at 2.40 Å, S–La 2.5 per nm² at 2.98 Å", "structure": {"cell_A": [[3.775, 0.0, 0.0], [0.0, 10.677, 0.0], [0.0, 0.0, 57.6]], "symbols": "O La Al O O O La Al O O O La Al O O O La Al O O O La Al O O O La Al O O O La Al O O O La Al O O O La Al O O O La Al O O O La Al O O O La Al O O O La Al O O O La Al O O S In S In In S S In In S S In In S S In In S S In In S S In In S S In In S S In In S S In In S In S", "substrate_atoms": 70, "positions_from_the_learned_potential_A": [[1.89, 4.32, 6.71], [0.0, 5.28, 7.68], [1.89, 2.82, 7.79], [0.0, 2.53, 7.61], [1.89, 1.28, 8.92], [1.89, 3.9, 9.24], [3.77, 2.65, 10.42], [1.89, 5.34, 10.4], [0.0, 5.36, 10.4], [1.89, 4.06, 11.8], [1.89, 1.38, 11.69], [0.0, 0.0, 13.07], [1.89, 2.67, 13.07], [0.0, 2.67, 13.07], [1.89, 1.33, 14.41], [1.89, 4.0, 14.41], [0.0, 2.67, 15.74], [1.89, 0.0, 15.74], [0.0, 0.0, 15.74], [1.89, 4.0, 17.08], [1.89, 1.33, 17.08], [0.0, 0.0, 18.41], [1.89, 2.67, 18.41], [0.0, 2.67, 18.41], [1.89, 1.38, 19.77], [1.89, 4.03, 19.72], [0.01, 2.62, 21.07], [1.89, 10.67, 21.07], [0.0, 0.03, 21.04], [1.9, 3.98, 22.37], [1.92, 1.29, 22.48], [3.77, 10.6, 23.83], [1.92, 2.72, 23.66], [0.05, 2.51, 23.73], [2.04, 3.87, 25.05], [1.89, 9.66, 6.71], [0.0, 10.61, 7.68], [1.89, 8.16, 7.79], [0.0, 7.87, 7.61], [1.89, 6.62, 8.92], [1.89, 9.23, 9.24], [3.77, 7.99, 10.42], [1.89, 0.0, 10.4], [0.0, 0.02, 10.4], [1.89, 9.4, 11.8], [1.89, 6.72, 11.69], [0.0, 5.34, 13.07], [1.89, 8.01, 13.07], [0.0, 8.01, 13.07], [1.89, 6.67, 14.41], [1.89, 9.34, 14.41], [0.0, 8.01, 15.74], [1.89, 5.34, 15.74], [0.0, 5.34, 15.74], [1.89, 9.34, 17.08], [1.89, 6.67, 17.08], [0.0, 5.34, 18.41], [1.89, 8.01, 18.41], [0.0, 8.01, 18.41], [1.89, 6.69, 19.77], [1.89, 9.4, 19.66], [3.76, 8.02, 21.09], [1.88, 5.34, 21.08], [3.77, 5.34, 21.1], [1.87, 9.23, 22.21], [1.88, 6.58, 22.55], [3.74, 5.34, 23.71], [1.86, 8.17, 23.74], [3.74, 8.01, 23.63], [1.87, 9.75, 24.73], [3.37, 1.33, 50.89], [1.48, 1.59, 49.45], [1.48, 3.9, 48.33], [1.51, 10.2, 47.47], [3.37, 4.1, 46.71], [3.39, 8.85, 46.42], [3.36, 1.67, 45.83], [3.36, 6.55, 45.33], [1.47, 1.38, 44.14], [1.47, 7.05, 43.71], [1.48, 3.81, 43.55], [1.48, 9.5, 43.05], [3.37, 4.16, 41.89], [3.36, 9.15, 41.38], [3.36, 1.72, 41.23], [3.36, 6.7, 40.73], [1.48, 1.36, 39.56], [1.47, 7.05, 39.07], [1.48, 3.81, 38.91], [1.48, 9.5, 38.41], [3.37, 4.16, 37.24], [3.36, 9.15, 36.74], [3.36, 1.72, 36.59], [3.36, 6.7, 36.09], [1.48, 1.36, 34.92], [1.47, 7.05, 34.42], [1.48, 3.81, 34.27], [1.48, 9.5, 33.77], [3.37, 4.16, 32.6], [3.37, 9.17, 32.1], [3.18, 1.98, 31.41], [3.43, 6.71, 31.53], [1.28, 1.21, 29.95], [1.54, 6.86, 29.83], [0.97, 2.2, 27.62], [1.63, 9.31, 29.08], [2.81, 3.76, 27.0], [3.51, 9.01, 27.5], [3.56, 6.47, 27.31], [1.69, 6.76, 25.65]], "relaxed_positions_A": [[1.89, 4.32, 6.71], [0.0, 5.28, 7.68], [1.89, 2.82, 7.79], [0.0, 2.53, 7.61], [1.89, 1.28, 8.92], [1.89, 3.9, 9.24], [3.77, 2.65, 10.42], [1.89, 5.34, 10.4], [0.0, 5.36, 10.4], [1.89, 4.06, 11.8], [1.89, 1.38, 11.69], [0.0, 0.0, 13.07], [1.89, 2.67, 13.07], [0.0, 2.67, 13.07], [1.89, 1.33, 14.41], [1.89, 4.0, 14.41], [0.0, 2.67, 15.74], [1.89, 0.0, 15.74], [0.0, 0.0, 15.74], [1.89, 4.0, 17.08], [1.89, 1.33, 17.08], [0.0, 0.0, 18.41], [1.89, 2.67, 18.41], [0.0, 2.67, 18.41], [1.89, 1.38, 19.79], [1.89, 4.03, 19.74], [0.01, 2.62, 21.07], [1.89, 10.67, 21.07], [0.0, 0.03, 21.06], [1.89, 3.98, 22.4], [1.91, 1.3, 22.5], [3.77, 10.61, 23.81], [1.92, 2.73, 23.68], [0.04, 2.52, 23.76], [2.02, 3.85, 25.1], [1.89, 9.66, 6.71], [0.0, 10.61, 7.68], [1.89, 8.16, 7.79], [0.0, 7.87, 7.61], [1.89, 6.62, 8.92], [1.89, 9.23, 9.24], [3.77, 7.99, 10.42], [1.89, 0.0, 10.4], [0.0, 0.02, 10.4], [1.89, 9.4, 11.8], [1.89, 6.72, 11.69], [0.0, 5.34, 13.07], [1.89, 8.01, 13.07], [0.0, 8.01, 13.07], [1.89, 6.67, 14.41], [1.89, 9.34, 14.41], [0.0, 8.01, 15.74], [1.89, 5.34, 15.74], [0.0, 5.34, 15.74], [1.89, 9.34, 17.08], [1.89, 6.67, 17.08], [0.0, 5.34, 18.41], [1.89, 8.01, 18.41], [0.0, 8.01, 18.41], [1.88, 6.7, 19.8], [1.89, 9.4, 19.67], [3.76, 8.03, 21.09], [1.88, 5.35, 21.1], [3.77, 5.34, 21.13], [1.87, 9.24, 22.23], [1.88, 6.58, 22.58], [3.75, 5.34, 23.73], [1.86, 8.19, 23.76], [3.74, 8.01, 23.65], [1.88, 9.76, 24.75], [3.37, 1.31, 51.02], [1.49, 1.57, 49.59], [1.48, 3.89, 48.46], [1.51, 10.18, 47.6], [3.37, 4.08, 46.85], [3.4, 8.83, 46.56], [3.37, 1.65, 45.96], [3.36, 6.53, 45.47], [1.48, 1.36, 44.28], [1.48, 7.03, 43.84], [1.48, 3.79, 43.69], [1.48, 9.48, 43.19], [3.37, 4.14, 42.02], [3.37, 9.13, 41.52], [3.37, 1.7, 41.37], [3.36, 6.68, 40.87], [1.48, 1.35, 39.7], [1.48, 7.03, 39.2], [1.48, 3.79, 39.05], [1.48, 9.48, 38.55], [3.37, 4.14, 37.38], [3.37, 9.13, 36.88], [3.37, 1.7, 36.72], [3.36, 6.68, 36.23], [1.48, 1.35, 35.05], [1.48, 7.03, 34.56], [1.48, 3.79, 34.4], [1.48, 9.48, 33.9], [3.37, 4.14, 32.74], [3.37, 9.13, 32.26], [3.21, 1.93, 31.6], [3.41, 6.67, 31.63], [1.31, 1.24, 30.07], [1.52, 6.87, 29.98], [0.98, 2.21, 27.76], [1.61, 9.33, 29.19], [2.8, 3.76, 27.03], [3.5, 8.98, 27.64], [3.58, 6.46, 27.33], [1.7, 6.78, 25.7]], "largest_force_eV_per_A": 0.039}, "notes_on_the_results": {"warnings": ["LaAlO₃'s bare levels, and so the dipole, are those of its partly filled plane, and may be far from a real surface's. So may the line-up, where the crystals hardly bond.", "InS's bare levels, and so the dipole, are those of its partly filled plane, and may be far from a real surface's. So may the line-up, where the crystals hardly bond.", "The joined cell has rearranged, moving an atom of S in InS by 2.6 Å, and another search could end elsewhere."]}, "run_times": ["structure search with the learned potential PET-MAD and D3 (110 atoms): 467 s on 16 vCPUs (AMD EPYC).", "r²SCAN+rVV10 potentials and edges of a bulk crystal in our DFT code, 2 runs (5 to 8 atoms): 4 to 10 s each on 16 vCPUs (AMD EPYC, Intel Xeon).", "HSE06 band edges of a bulk crystal in our DFT code, 2 runs (5 to 8 atoms): 5 to 8 s each on 16 vCPUs (AMD EPYC).", "r²SCAN+rVV10 relaxation of a slab in our DFT code, 3 runs (40 to 110 atoms): 43 to 393 s each on 16 vCPUs (AMD EPYC).", "r²SCAN+rVV10 single point of a slab in our DFT code, 3 runs (40 to 110 atoms): 29 to 92 s each on 16 vCPUs (AMD EPYC)."]}